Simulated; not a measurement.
{"formula": "Sc4C7", "space_group": "P2_1/c", "property": "Bader charges", "method": {"name": "r²SCAN, with Bader's analysis of the density", "program": "our DFT code", "known_error": "In our tests on over 100 crystals, our DFT code's and VASP's mean charges of an element differed by 0.01 e in the median, and by about 0.3 e at most, in perchlorates, where our DFT code's match a calculation with all the electrons."}, "notes": ["Sites are numbered by element in the order of the structure's list, and are given only where an element's atoms differ by 0.05 e or more.", "A Bader charge is not an oxidation state: in a salt it's usually smaller, and in an alloy it also counts how the atoms share the space.", "Our own script averages the atoms' charges, and gives any maximum of the density on a bond between two like atoms of a non-metal or metalloid to those atoms.", "Electrons between the atoms, as in an electride, count as an atom's unless the density has a maximum there."], "values": {"mean_charges_e": {"Sc": 1.82, "C": -1.04}, "charges_of_unlike_sites_e": {"C1": -2.09, "C2": -0.85, "C3": -1.08, "C4": -0.67}, "mean_basin_volumes_Å3": {"Sc": 9.6, "C": 13.1}}, "structure": {"cell": {"a": 3.435, "b": 13.122, "c": 6.017, "beta": 106.07}, "sites": [["Sc", "4e", 0.0676, 0.1548, 0.1598], ["Sc", "4e", 0.3634, 0.0528, 0.7395], ["C", "2a", 0, 0, 0], ["C", "4e", 0.2732, 0.6027, 0.0528], ["C", "4e", 0.3722, 0.7, 0.0428], ["C", "4e", 0.4652, 0.2093, 0.9237]], "relaxed_in": "r²SCAN", "starting_structure": "a guess, made by putting other elements into another crystal's structure, and relaxing or resizing it with learned potentials"}, "ground_state": {"method": "r²SCAN", "program": "our DFT code", "energy_above_hull_meV_per_atom": 33, "magnetic_order": "none"}, "run_times": {"this_property": ["Our DFT code, r²SCAN single point with Bader charges (22 atoms, 336 k-points): 21 s on 16 vCPUs (AMD EPYC)."]}}